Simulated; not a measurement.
{"material": "P4/mbm Nb₃Si₂(111) on C2/m AlNbO₄(20-1)", "family": "metals on semiconductors and insulators", "design": {"substrate": "AlNbO4", "film": "Nb3Si2", "fit": 1}, "method": "One abrupt interface between two stoichiometric slabs in vacuum, at 0 K, with the film strained to the substrate. Indices are on the axes of each space group's standard setting. Each crystal was relaxed beforehand in r²SCAN+rVV10 in VASP. The learned potential PET-MAD ranked its faces and endings, and with D3 chose the arrangement, and but for magnetic metals and some other magnets set the film's thinning and inner displacements and each slab's far face, which DFT holds as they are. r²SCAN+rVV10 in our DFT code (PAW, 480 eV, dipole correction) relaxed up to 6 Å on each side of the interface, and the same atoms of each slab alone, for up to three pairs of endings. The values are those of the pair with the highest work of separation less the cost of its two cuts, which is the potential's less what the bare slabs gain in DFT. Band edges are those of the unstrained bulk crystals in HSE06, plus any spin–orbit shift from r²SCAN in VASP, lined up by the atoms' potentials in each slab's middle, and followed to the interface along any field there.", "check_against_measurements": {"summary": "The barriers were compared with published measurements on 249 pairs, whatever face was measured and with a pair's two barriers related by its measured gap, and were 0.45 eV off for electrons and 0.53 for holes (root mean square), with the largest misses on wide gaps. Their differences between two substrates under one metal beat predicting none, though for electrons only narrowly without the gaps of over 5 eV, but those between two metals on one substrate didn't: they were 0.44 eV off against 0.38, though 70% of those measured at 0.2 eV or more had the right sign. The works were compared with those of 62 pairs, mostly from liquid drops on ceramics or glass and then raised by 28% (the median by which the solid metals' calculated surface energies exceed their liquids' measured surface tensions), and were 0.76 J/m² too high on average, most of all on nitrides, SiC and diamond, and their differences were worse than predicting none (1.04 against 0.54 J/m²). The dipole is unchecked. Where two metals' barriers were calculated to differ by 0.65 eV or more, the measured difference was typically a third of that, so a ranking of metals is the calculation's, and may not hold in real contacts. The 25 electron barriers that were calculated at 0.6 eV or less, with 1.5 eV or more for holes, were 0.5 eV too low on average. About a fifth of the library was added after this comparison: most of its magnets, ordered alloys and semimetals, every crystal of over 24 atoms, and those with Pr, Nd or a noble gas. Eleven electron barriers with those metals, seven of them Cr's, were then 0.77 eV off, or 0.43 without Cr on BN, which was 2.2 eV too low. Three more were stopped unfinished.", "properties": {"electron barrier": {"bar": "missed, with an error in a change of substrate of 0.63 eV, against a bar of 0.40 and 1.31 for predicting no change", "least_change_taken_as_resolved": "0.65 eV"}, "hole barrier": {"bar": "missed, with an error in a change of substrate of 0.80 eV, against a bar of 0.40 and 1.71 for predicting no change", "least_change_taken_as_resolved": "0.8 eV"}}, "failed": {"a barrier's change between two metals on one substrate": "an error of 0.44 eV, against a bar of 0.40 and 0.38 for predicting no change", "work of separation": "an error in a change of 1.04 J/m², against a bar of 0.45 and 0.54 for predicting no change"}}, "known_limit": "Against measurements of liquid metals on crystals with a gap, this method's works of separation did worse than predicting no change. They are those of ideal, clean faces, and can be many times the measured ones, above all on diamond, SiC and nitrides. Our DFT code often warns that a k-mesh, which is shifted off Γ, lacks the crystal's symmetry. For 107 bulk crystals with that warning, the HSE06 gaps were within 0.1 eV of VASP's. Its effect on the slabs is untested.", "warnings": ["Nothing tests how far the two crystals would react in time, or whether this interface could be grown. Other faces, endings or oxygen contents can give very different values."], "caution": "Some of these results are doubtful; see the notes after them.", "substrate": {"formula": "AlNbO4", "space_group": "C2/m", "lattice_lengths_A": [12.107, 3.755, 6.469], "face": "(20-1)", "cells_in_the_ending": 1, "outer_planes_before_relaxing": "O, Nb at 0.6 Å, O₂ at 1.7 Å, AlO at 2.4 Å (the cut goes through a plane of Nb₂O, and leaves it partly filled, with Nb)", "on_the_relaxed_bare_face": "each element's outermost atom lies at a depth of 0.0 Å for O, 0.7 Å for Nb and 2.8 Å for Al", "hse06_gap_eV": 5.12, "r2scan_rvv10_gap_without_spin_orbit_coupling_eV": 4.04, "spin_orbit_coupling_included": true, "bare_ionisation_energy_eV": 7.09, "bare_electron_affinity_eV": 1.97}, "film": {"formula": "Nb3Si2", "space_group": "P4/mbm", "lattice_lengths_A": [6.72, 6.72, 3.497], "face": "(111)", "cells_in_the_ending": 1, "outer_planes_before_relaxing": "NbSi, Nb₄ at 1.0 Å, NbSi at 1.8 Å, Si₂ at 2.4 Å", "on_the_relaxed_bare_face": "each element's outermost atom lies at a depth of 0.0 Å for Si and 0.1 Å for Nb", "note": "The lattice lengths are the unstrained crystal's, and the bare levels the strained film's.", "bare_work_function_eV": 4.08}, "fit": "1 cell of Nb₃Si₂(111) on 2 of AlNbO₄(20-1), with [10-1] along [010], in 55.4 Å² and 146 atoms; the film is strained by +1.4% and −2.4% in the plane and +0.6% along its normal", "values": {"electron_barrier_eV": 0.66, "hole_barrier_eV": 4.45, "work_of_separation_J_per_m2": 1.78, "shortest_distance_across_A": 2.09, "interface_dipole_eV": 1.45}, "standard_errors": {}, "definitions": {"electron_barrier_eV": "The substrate's conduction edge less the Fermi level.", "hole_barrier_eV": "The Fermi level less the substrate's valence edge.", "work_of_separation_J_per_m2": "The energy to part the interface into two relaxed slabs, with the film still strained.", "shortest_distance_across_A": "The shortest distance between an atom of the substrate and one of the film.", "interface_dipole_eV": "How far joining raises the film's levels against the substrate's, from where a common vacuum level puts them."}, "search": ["the learned potential PET-MAD, with D3's dispersion, relaxed 48 placings of 3 pairs of endings, and has a work of separation of 1.89 J/m² for this one", "AlNbO₄ ends, before relaxing and in one cell of its face, in O, Nb at 0.6 Å, O₂ at 1.7 Å, AlO at 2.4 Å (the cut goes through a plane of Nb₂O, and leaves it partly filled, with Nb)", "Nb₃Si₂ ends, before relaxing and in one cell of its face, in NbSi, Nb₄ at 1.0 Å, NbSi at 1.8 Å, Si₂ at 2.4 Å"], "other_endings": ["in the same DFT with Nb₃Si₂ ending in Si, Nb₄ at 0.7 Å, NbSi at 1.5 Å, Si₂ at 2.1 Å, which ranks 0.45 J/m² behind: electron barrier 1.98 eV, hole barrier 3.13 eV, dipole +0.40 eV and work of separation 1.34 J/m², with a bare work function of 4.35 eV for Nb₃Si₂ and Nb–O nearest across (its joined cell's furthest atom, of O, moved 1.16 Å)", "in the same DFT with Nb₃Si₂ ending in Si₂, NbSi at 0.6 Å, Nb₄ at 1.4 Å, NbSi at 2.2 Å, which ranks 0.90 J/m² behind: electron barrier 1.79 eV, hole barrier 3.33 eV, dipole +1.03 eV and work of separation 0.88 J/m², with a bare work function of 4.79 eV for Nb₃Si₂ and Si–O nearest across (its joined cell's furthest atom, of O, moved 0.38 Å)"], "bonding": "shortest distance across 2.09 Å (Nb–O, the film's atom first); contacts within 1.17 times their covalent radii and 0.7 Å of both atoms' shortest: Nb–O 12.6 per nm² at 2.09–2.32 Å, Si–Nb 3.6 per nm² at 2.48–3.20 Å, Nb–Nb 1.8 per nm² at 2.87 Å", "structure": {"cell_A": [[-7.51, 0.0, 0.0], [1.877, -7.384, 0.0], [0.0, 0.0, 48.0]], "symbols": "O Nb O O O Al Al O O O O Nb Nb O O O O Al Al O O O O Nb Nb O O O O Al Al O O O O Nb Nb O O O O Al Al O O O Nb O O Nb O O O Al Al O O O O Nb Nb O O O O Al Al O O O O Nb Nb O O O O Al Al O O O O Nb Nb O O O O Al Al O O O Nb O Si Si Nb Si Nb Nb Nb Nb Si Nb Si Si Nb Si Nb Nb Nb Nb Si Nb Si Si Nb Si Nb Nb Nb Nb Si Nb Si Si Nb Si Nb Nb Nb Nb Si Nb Si Si Nb Si Nb Nb Nb Nb Si Nb", "substrate_atoms": 96, "positions_from_the_learned_potential_A": [[-5.63, -2.27, 6.56], [0.0, -2.35, 7.28], [0.0, -3.89, 8.18], [-0.0, -1.01, 8.44], [-5.63, -5.72, 9.11], [-0.0, -5.31, 9.33], [-5.63, -7.33, 10.01], [0.0, -7.01, 10.21], [-0.0, -4.44, 10.92], [-0.0, -1.55, 10.96], [-5.63, -6.41, 11.8], [0.0, -2.96, 12.06], [-0.0, -6.31, 12.35], [-5.63, -2.88, 12.62], [-5.63, -0.34, 13.45], [-0.0, -4.83, 13.48], [-0.0, -2.32, 14.15], [-5.63, -1.95, 14.33], [-0.0, -4.02, 15.14], [-5.63, -3.65, 15.31], [-5.63, -1.15, 15.99], [-0.0, -5.63, 16.01], [-0.0, -3.09, 16.84], [-0.0, -7.04, 17.12], [-5.63, -2.98, 17.4], [-5.63, -6.92, 17.67], [-5.63, -4.39, 18.5], [-5.63, -1.49, 18.53], [-0.0, -6.37, 19.2], [-5.63, -6.0, 19.38], [-5.63, -0.68, 20.19], [-0.0, -0.31, 20.36], [-5.63, -5.19, 21.03], [-5.63, -2.29, 21.06], [-0.02, -7.18, 21.91], [-5.61, -3.7, 22.15], [-5.65, -7.09, 22.45], [-0.0, -3.6, 22.74], [-0.08, -1.06, 23.66], [-5.78, -5.5, 23.43], [-5.63, -2.95, 24.24], [0.03, -2.77, 24.47], [-5.49, -4.8, 25.04], [0.36, -4.43, 25.66], [-0.21, -2.18, 26.22], [-4.85, -6.46, 25.47], [0.08, -0.31, 26.55], [-5.55, -0.97, 27.16], [-1.88, -2.27, 6.56], [-3.75, -2.35, 7.28], [-3.75, -3.89, 8.18], [-3.76, -1.01, 8.44], [-1.88, -5.72, 9.11], [-3.76, -5.31, 9.33], [-1.88, -7.33, 10.01], [-3.75, -7.01, 10.21], [-3.76, -4.44, 10.92], [-3.76, -1.55, 10.96], [-1.88, -6.41, 11.8], [-3.75, -2.96, 12.06], [-3.76, -6.31, 12.35], [-1.88, -2.88, 12.62], [-1.88, -0.34, 13.45], [-3.75, -4.83, 13.48], [-3.75, -2.32, 14.15], [-1.88, -1.95, 14.33], [-3.75, -4.02, 15.14], [-1.88, -3.65, 15.31], [-1.88, -1.15, 15.99], [-3.75, -5.63, 16.01], [-3.75, -3.09, 16.84], [-3.75, -7.04, 17.12], [-1.88, -2.98, 17.4], [-1.88, -6.92, 17.67], [-1.88, -4.39, 18.5], [-1.88, -1.49, 18.53], [-3.75, -6.37, 19.2], [-1.88, -6.0, 19.38], [-1.88, -0.68, 20.19], [-3.75, -0.31, 20.36], [-1.88, -5.19, 21.03], [-1.88, -2.29, 21.06], [-3.75, -7.19, 21.96], [-1.87, -3.7, 22.15], [-1.87, -7.09, 22.47], [-3.73, -3.53, 22.7], [-3.7, -0.99, 23.76], [-1.86, -5.63, 23.65], [-1.82, -3.12, 24.34], [-3.76, -2.58, 24.6], [-2.16, -4.72, 25.14], [-3.83, -4.25, 25.24], [-3.45, -1.97, 26.36], [-2.1, -5.57, 26.66], [-3.62, -0.13, 26.99], [0.15, -7.02, 26.7], [-1.7, -0.18, 41.43], [-3.1, -2.02, 41.44], [-2.34, -7.08, 40.81], [-4.46, -5.41, 40.82], [-2.33, -4.16, 40.03], [-6.99, -0.43, 40.02], [0.53, -5.49, 39.94], [-4.98, -2.92, 39.95], [-0.09, -2.93, 39.59], [-2.13, -1.32, 38.98], [-1.47, -6.25, 38.57], [-4.78, -0.76, 38.58], [-4.07, -5.72, 38.15], [-6.13, -4.09, 37.91], [-3.94, -2.85, 37.2], [0.75, -6.54, 37.2], [-1.17, -4.09, 37.2], [-6.75, -1.6, 37.19], [-1.78, -1.6, 36.47], [-1.97, -7.35, 36.2], [-3.15, -4.95, 35.78], [-4.56, -6.81, 35.78], [-5.74, -4.41, 35.34], [-0.27, -2.8, 35.06], [-5.62, -1.54, 34.36], [-0.93, -5.23, 34.37], [-2.83, -2.8, 34.37], [-0.89, -0.28, 34.36], [-3.46, -0.28, 33.67], [-3.62, -6.05, 33.39], [-4.81, -3.63, 32.96], [1.29, -5.5, 32.96], [0.11, -3.11, 32.5], [-1.96, -1.48, 32.24], [-7.3, -0.24, 31.55], [-2.59, -3.88, 31.51], [-4.53, -1.49, 31.54], [-0.69, -6.32, 31.55], [-3.23, -6.31, 30.9], [-5.32, -4.7, 30.6], [-6.48, -2.36, 30.03], [-0.41, -4.23, 30.01], [-1.55, -1.79, 29.75], [-3.58, -0.21, 29.45], [0.47, -6.42, 28.71], [-4.41, -2.53, 28.35], [-6.21, -0.04, 28.93], [-2.44, -5.09, 28.71], [-4.94, -5.05, 28.02], [0.47, -3.63, 27.6]], "relaxed_positions_A": [[-5.63, -2.27, 6.56], [0.0, -2.35, 7.28], [0.0, -3.89, 8.18], [-0.0, -1.01, 8.44], [-5.63, -5.72, 9.11], [-0.0, -5.31, 9.33], [-5.63, -7.33, 10.01], [0.0, -7.01, 10.21], [-0.0, -4.44, 10.92], [-0.0, -1.55, 10.96], [-5.63, -6.41, 11.8], [0.0, -2.96, 12.06], [-0.0, -6.31, 12.35], [-5.63, -2.88, 12.62], [-5.63, -0.34, 13.45], [0.0, -4.83, 13.48], [0.0, -2.32, 14.15], [-5.63, -1.95, 14.33], [0.0, -4.02, 15.14], [-5.63, -3.65, 15.31], [-5.63, -1.15, 15.99], [0.0, -5.63, 16.01], [0.0, -3.09, 16.84], [0.0, -7.04, 17.12], [-5.63, -2.98, 17.4], [-5.63, -6.92, 17.67], [-5.63, -4.39, 18.5], [-5.63, -1.49, 18.53], [0.0, -6.37, 19.2], [-5.63, -6.0, 19.38], [-5.63, -0.68, 20.19], [0.0, -0.31, 20.36], [-5.63, -5.19, 21.03], [-5.63, -2.29, 21.06], [-0.02, -7.17, 21.89], [-5.61, -3.7, 22.16], [-5.65, -7.08, 22.46], [-0.0, -3.6, 22.74], [-0.08, -1.05, 23.66], [-5.77, -5.5, 23.44], [-5.63, -2.91, 24.2], [0.04, -2.8, 24.49], [-5.49, -4.82, 25.08], [0.35, -4.4, 25.61], [-0.24, -2.18, 26.21], [-4.88, -6.46, 25.49], [0.03, -0.34, 26.54], [-5.62, -0.88, 27.15], [-1.88, -2.27, 6.56], [-3.75, -2.35, 7.28], [-3.75, -3.89, 8.18], [-3.76, -1.01, 8.44], [-1.88, -5.72, 9.11], [-3.76, -5.31, 9.33], [-1.88, -7.33, 10.01], [-3.75, -7.01, 10.21], [-3.76, -4.44, 10.92], [-3.76, -1.55, 10.96], [-1.88, -6.41, 11.8], [-3.75, -2.96, 12.06], [-3.76, -6.31, 12.35], [-1.88, -2.88, 12.62], [-1.88, -0.34, 13.45], [-3.75, -4.83, 13.48], [-3.75, -2.32, 14.15], [-1.88, -1.95, 14.33], [-3.75, -4.02, 15.14], [-1.88, -3.65, 15.31], [-1.88, -1.15, 15.99], [-3.75, -5.63, 16.01], [-3.75, -3.09, 16.84], [-3.75, -7.04, 17.12], [-1.88, -2.98, 17.4], [-1.88, -6.92, 17.67], [-1.88, -4.39, 18.5], [-1.88, -1.49, 18.53], [-3.75, -6.37, 19.2], [-1.88, -6.0, 19.38], [-1.88, -0.68, 20.19], [-3.75, -0.31, 20.36], [-1.88, -5.19, 21.03], [-1.88, -2.29, 21.06], [-3.75, -7.19, 21.95], [-1.88, -3.7, 22.17], [-1.87, -7.06, 22.47], [-3.73, -3.58, 22.66], [-3.69, -1.0, 23.7], [-1.87, -5.62, 23.66], [-1.83, -3.1, 24.31], [-3.79, -2.55, 24.65], [-2.16, -4.68, 25.16], [-3.84, -4.24, 25.22], [-3.56, -1.94, 26.38], [-2.09, -5.5, 26.69], [-3.68, -0.04, 27.02], [0.11, -7.06, 26.72], [-1.72, -0.13, 41.49], [-3.12, -1.98, 41.5], [-2.36, -7.03, 40.87], [-4.48, -5.36, 40.88], [-2.35, -4.11, 40.09], [-7.01, -0.38, 40.08], [0.51, -5.44, 40.0], [-5.0, -2.87, 40.01], [-0.11, -2.88, 39.65], [-2.15, -1.27, 39.04], [-1.49, -6.2, 38.63], [-4.8, -0.71, 38.64], [-4.09, -5.67, 38.21], [-6.15, -4.04, 37.97], [-3.97, -2.81, 37.26], [0.73, -6.5, 37.26], [-1.19, -4.05, 37.26], [-6.77, -1.55, 37.25], [-1.8, -1.55, 36.53], [-1.99, -7.31, 36.27], [-3.17, -4.9, 35.84], [-4.58, -6.76, 35.84], [-5.76, -4.36, 35.4], [-0.29, -2.75, 35.13], [-5.64, -1.49, 34.43], [-0.95, -5.18, 34.43], [-2.85, -2.75, 34.43], [-0.91, -0.23, 34.42], [-3.48, -0.23, 33.73], [-3.64, -6.0, 33.45], [-4.81, -3.59, 33.0], [1.28, -5.48, 33.01], [0.11, -3.09, 32.56], [-1.96, -1.45, 32.29], [-7.28, -0.22, 31.59], [-2.59, -3.86, 31.56], [-4.56, -1.44, 31.61], [-0.68, -6.31, 31.6], [-3.21, -6.28, 30.96], [-5.3, -4.71, 30.63], [-6.44, -2.34, 30.07], [-0.4, -4.22, 30.1], [-1.51, -1.82, 29.83], [-3.56, -0.22, 29.49], [0.47, -6.35, 28.73], [-4.42, -2.5, 28.3], [-6.16, -0.02, 28.98], [-2.42, -5.08, 28.79], [-4.9, -5.02, 28.08], [0.47, -3.59, 27.69]], "largest_force_eV_per_A": 0.014}, "notes_on_the_results": {"warnings": ["AlNbO₄'s bare levels, and so the dipole, are those of its partly filled plane, and may be far from a real surface's. So may the line-up, where the crystals hardly bond.", "The joined cell has rearranged, moving an atom of O in AlNbO₄ by 1.2 Å, and another search could end elsewhere."]}, "run_times": ["structure search with the learned potential PET-MAD and D3 (146 atoms): 468 s on 16 vCPUs (AMD EPYC).", "r²SCAN+rVV10 potentials and edges of a bulk crystal in our DFT code (12 atoms): 6 s on 16 vCPUs (AMD EPYC).", "HSE06 band edges of a bulk crystal in our DFT code (12 atoms): 10 s on 16 vCPUs (AMD EPYC).", "r²SCAN+rVV10 relaxation of a slab in our DFT code, 7 runs (50 to 146 atoms): 44 to 395 s each on 16 vCPUs (Intel Xeon).", "r²SCAN+rVV10 single point of a slab in our DFT code, 7 runs (50 to 146 atoms): 64 to 862 s each on 16 vCPUs (Intel Xeon)."]}